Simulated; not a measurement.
{"formula": "SrAg2Al", "space_group": "P6_3/mmc", "property": "Bader charges", "method": {"name": "r²SCAN, with Bader's analysis of the density", "program": "our DFT code", "known_error": "In our tests on over 100 crystals, our DFT code's and VASP's mean charges of an element differed by 0.01 e in the median, and by about 0.3 e at most, in perchlorates, where our DFT code's match a calculation with all the electrons."}, "notes": ["A Bader charge is not an oxidation state: in a salt it's usually smaller, and in an alloy it also counts how the atoms share the space.", "Our own script averages the atoms' charges, and gives any maximum of the density on a bond between two like atoms of a non-metal or metalloid to those atoms.", "Electrons between the atoms, as in an electride, count as an atom's unless the density has a maximum there."], "values": {"mean_charges_e": {"Sr": 1.41, "Ag": -1.1, "Al": 0.79}, "mean_basin_volumes_Å3": {"Sr": 21.6, "Ag": 29.0, "Al": 18.9}}, "structure": {"cell": {"a": 4.579, "c": 10.847}, "sites": [["Sr", "2c", "1/3", "2/3", 0.25], ["Ag", "4f", "1/3", "2/3", 0.5475], ["Al", "2a", 0, 0, 0]], "relaxed_in": "r²SCAN", "starting_structure": "a guess, made by putting other elements into a known structure and scaling its cell"}, "ground_state": {"method": "r²SCAN", "program": "our DFT code", "energy_above_hull_meV_per_atom": 35, "magnetic_order": "none"}, "run_times": {"this_property": ["Our DFT code, r²SCAN single point with Bader charges (8 atoms, 605 k-points): 25 s on 4 vCPUs (Intel Xeon)."]}}